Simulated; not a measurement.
{"material": "I-4 ZnGa₂Te₄(100) on F-43m NbRuSb(100)", "family": "junctions of semiconductors and insulators", "design": {"substrate": "NbRuSb", "film": "ZnGa2Te4", "fit": 1}, "method": "One abrupt interface between two stoichiometric slabs in vacuum, at 0 K, with the film strained to the substrate. Indices are on the axes of each space group's standard setting. Each crystal was relaxed beforehand in r²SCAN+rVV10 in VASP. The learned potential PET-MAD ranked its faces and endings, and with D3 chose the arrangement, and but for magnetic metals and some other magnets set the film's thinning and inner displacements and each slab's far face, which DFT holds as they are. r²SCAN+rVV10 in our DFT code (PAW, 480 eV, dipole correction) relaxed up to 6 Å on each side of the interface, and the same atoms of each slab alone, for up to three pairs of endings. The values are those of the pair with the highest work of separation less the cost of its two cuts, which is the potential's less what the bare slabs gain in DFT. Band edges are those of the unstrained bulk crystals in HSE06, plus any spin–orbit shift from r²SCAN in VASP, lined up by the atoms' potentials in each slab's middle, and followed to the interface along any field there.", "check_against_measurements": {"summary": "The valence offsets were compared with published measurements on 103 pairs, whatever face was measured, and the conduction offsets on 40, many of them derived from measured gaps. They were 0.91 and 0.93 eV off (root mean square). Half of the valence offsets were within 0.38 eV, but 19 missed by over 1 eV, and the worst by 3.9 eV. Sorted afterwards, those with a face that is said to be made neutral by a partly filled plane, or with a warning of a field, did no better than predicting no change, and those with a gap of over 6 eV were about 1.2 eV off. The work and the dipole are unchecked. About a fifth of the library was added after this comparison: most of its magnets, ordered alloys and semimetals, every crystal of over 24 atoms, and those with Pr, Nd or a noble gas.", "properties": {"valence offset": {"bar": "missed, with a mean error in a change of 0.92 eV, against a bar of 0.35 and 1.76 for predicting no change", "least_change_taken_as_resolved": "0.95 eV"}, "conduction offset": {"bar": "missed, with a mean error in a change of 0.70 eV, against a bar of 0.35 and 1.42 for predicting no change", "least_change_taken_as_resolved": "0.95 eV"}}}, "known_limit": "Our DFT code often warns that a k-mesh, which is shifted off Γ, lacks the crystal's symmetry. For 107 bulk crystals with that warning, the HSE06 gaps were within 0.1 eV of VASP's. Its effect on the slabs is untested.", "warnings": ["Nothing tests how far the two crystals would react in time, or whether this interface could be grown. Other faces, endings or oxygen contents can give very different values."], "caution": "Some of these results are doubtful; see the notes after them.", "substrate": {"formula": "NbRuSb", "space_group": "F-43m", "lattice_lengths_A": [6.15, 6.15, 6.15], "face": "(100)", "cells_in_the_ending": 2, "outer_planes_before_relaxing": "Ru, Nb₂Sb₂ at 1.5 Å", "on_the_relaxed_bare_face": "each element's outermost atom lies at a depth of 0.0 Å for Ru, 1.0 Å for Sb and 1.3 Å for Nb", "hse06_gap_eV": 0.99, "r2scan_rvv10_gap_without_spin_orbit_coupling_eV": 0.56, "spin_orbit_coupling_included": true, "bare_ionisation_energy_eV": 4.56, "bare_electron_affinity_eV": 3.56}, "film": {"formula": "ZnGa2Te4", "space_group": "I-4", "lattice_lengths_A": [5.977, 5.977, 11.822], "face": "(100)", "cells_in_the_ending": 1, "outer_planes_before_relaxing": "Te₂, ZnGa₂ at 1.6 Å, Te₄ at 3.1 Å (the cut goes through a plane of Te₄, and leaves it partly filled, with Te₂)", "on_the_relaxed_bare_face": "each element's outermost atom lies at a depth of 0.0 Å for Te, 1.5 Å for Ga and 2.0 Å for Zn", "note": "The lattice lengths are the unstrained crystal's, and the bare levels the strained film's.", "hse06_gap_eV": 1.54, "r2scan_rvv10_gap_without_spin_orbit_coupling_eV": 1.39, "spin_orbit_coupling_included": true, "bare_ionisation_energy_eV": 5.71, "bare_electron_affinity_eV": 4.17}, "fit": "1 cell of ZnGa₂Te₄(100) on 4 of NbRuSb(100), with [010] along [001], in 75.6 Å² and 152 atoms; the film is strained by +4.0% and +2.9% in the plane and −3.2% along its normal", "values": {"valence_offset_eV": 0.45, "conduction_offset_eV": 0.99, "work_of_separation_J_per_m2": 1.25, "shortest_distance_across_A": 2.54, "interface_dipole_eV": 1.6, "alignment": "staggered (type II), with the lower conduction edge in NbRuSb and the higher valence edge in ZnGa₂Te₄"}, "standard_errors": {}, "definitions": {"valence_offset_eV": "The film's valence edge less the substrate's.", "conduction_offset_eV": "The film's conduction edge less the substrate's.", "work_of_separation_J_per_m2": "The energy to part the interface into two relaxed slabs, with the film still strained.", "shortest_distance_across_A": "The shortest distance between an atom of the substrate and one of the film.", "interface_dipole_eV": "How far joining raises the film's levels against the substrate's, from where a common vacuum level puts them."}, "search": ["the learned potential PET-MAD, with D3's dispersion, relaxed 32 placings, and has a work of separation of 1.12 J/m² for this one", "NbRuSb(100) is made neutral by a partly filled outer plane, and ends, before relaxing and in 2 cells of its face, in Ru, Nb₂Sb₂ at 1.5 Å", "ZnGa₂Te₄ ends, before relaxing and in one cell of its face, in Te₂, ZnGa₂ at 1.6 Å, Te₄ at 3.1 Å (the cut goes through a plane of Te₄, and leaves it partly filled, with Te₂)"], "other_endings": [], "bonding": "shortest distance across 2.54 Å (Ga–Ru, the film's atom first); contacts within 1.17 times their covalent radii and 0.7 Å of both atoms' shortest: Ga–Ru 1.3 per nm² at 2.54 Å, Zn–Ru 1.3 per nm² at 2.59 Å, Te–Ru 2.6 per nm² at 2.71–2.75 Å, Te–Nb 2.6 per nm² at 2.75–2.80 Å", "structure": {"cell_A": [[4.349, 4.349, 0.0], [-8.697, 8.697, 0.0], [0.0, 0.0, 61.44]], "symbols": "Ru Nb Sb Nb Sb Ru Ru Nb Sb Nb Sb Ru Ru Nb Sb Nb Sb Ru Ru Nb Sb Nb Sb Ru Ru Nb Sb Nb Sb Ru Ru Nb Sb Nb Sb Ru Ru Nb Sb Nb Sb Ru Ru Nb Sb Nb Sb Ru Ru Nb Sb Nb Sb Ru Ru Nb Sb Nb Sb Ru Ru Nb Sb Nb Sb Ru Ru Nb Sb Nb Sb Ru Ru Nb Sb Nb Sb Ru Ru Nb Sb Nb Sb Ru Ru Nb Sb Nb Sb Ru Ru Nb Sb Nb Sb Ru Te Te Zn Ga Ga Te Te Te Te Zn Ga Ga Te Te Te Te Zn Ga Ga Te Te Te Te Zn Ga Ga Te Te Te Te Zn Ga Ga Te Te Te Te Zn Ga Ga Te Te Te Te Zn Ga Ga Te Te Te Te Zn Ga Ga Te Te", "substrate_atoms": 96, "positions_from_the_learned_potential_A": [[2.18, 4.36, 6.65], [2.18, 2.33, 7.96], [-0.25, 4.35, 7.68], [2.17, 6.37, 7.97], [-8.45, 8.7, 7.68], [0.0, 2.18, 9.39], [0.0, 6.53, 9.39], [-4.33, 4.35, 10.89], [2.18, 6.52, 10.94], [-0.01, 4.35, 10.89], [2.18, 2.18, 10.94], [2.17, 4.35, 12.44], [-2.17, 4.35, 12.44], [2.17, 2.17, 13.98], [0.0, 4.35, 13.98], [2.17, 6.52, 13.98], [0.0, 0.0, 13.98], [-0.0, 2.17, 15.52], [-0.0, 6.52, 15.52], [-4.35, 4.35, 17.05], [2.17, 6.52, 17.05], [0.0, 4.35, 17.05], [2.17, 2.17, 17.05], [2.17, 4.35, 18.59], [-2.17, 4.35, 18.59], [-2.17, 6.52, 20.13], [0.0, 4.35, 20.13], [-2.17, 2.17, 20.13], [0.0, 0.0, 20.13], [0.0, 2.17, 21.67], [0.0, 6.52, 21.67], [-4.35, 4.35, 23.2], [2.17, 6.52, 23.2], [0.0, 4.35, 23.2], [2.17, 2.17, 23.2], [2.17, 4.35, 24.74], [-2.17, 4.35, 24.74], [-2.17, 6.52, 26.3], [-0.01, 4.34, 26.23], [2.16, 6.51, 26.29], [-0.0, 0.01, 26.25], [-0.05, 2.21, 27.8], [0.01, 6.46, 27.82], [-4.36, 13.03, 29.26], [2.16, 6.37, 29.52], [-0.09, 4.32, 29.24], [2.12, 2.29, 29.41], [-2.47, 4.37, 30.72], [-2.17, 8.71, 6.65], [-2.17, 6.68, 7.96], [-4.59, 8.7, 7.68], [-2.17, 10.72, 7.97], [-4.1, 4.35, 7.68], [-4.35, 6.53, 9.39], [-4.35, 10.87, 9.39], [-8.68, 8.7, 10.89], [-2.17, 10.86, 10.94], [-4.36, 8.7, 10.89], [-2.17, 6.53, 10.94], [-2.17, 8.7, 12.44], [-6.52, 8.7, 12.44], [-2.17, 6.52, 13.98], [-4.35, 8.7, 13.98], [-2.17, 10.87, 13.98], [-4.35, 4.35, 13.98], [-4.35, 6.52, 15.52], [-4.35, 10.87, 15.52], [0.0, 0.0, 17.05], [-2.17, 10.87, 17.05], [-4.35, 8.7, 17.05], [-2.17, 6.52, 17.05], [-2.17, 8.7, 18.59], [-6.52, 8.7, 18.59], [2.17, 2.17, 20.13], [-4.35, 8.7, 20.13], [-6.52, 6.52, 20.13], [-4.35, 4.35, 20.13], [-4.35, 6.52, 21.67], [-4.35, 10.87, 21.67], [0.0, 0.0, 23.2], [-2.17, 10.87, 23.2], [-4.35, 8.7, 23.2], [-2.17, 6.52, 23.2], [-2.17, 8.7, 24.74], [-6.52, 8.7, 24.74], [2.17, 2.18, 26.28], [-4.35, 8.7, 26.23], [-6.51, 6.52, 26.28], [0.01, 8.68, 26.28], [-4.32, 6.55, 27.8], [-4.36, 10.88, 27.78], [-4.3, 4.34, 29.34], [-2.17, 10.72, 29.39], [-4.41, 8.71, 29.23], [-2.14, 6.66, 29.47], [-6.62, 8.71, 30.64], [-3.59, 3.9, 54.79], [0.67, 3.83, 54.69], [-0.79, 8.12, 52.8], [2.27, 3.97, 52.74], [-1.53, 3.89, 53.3], [-5.76, 10.31, 51.84], [-5.8, 6.13, 51.81], [-1.52, 1.81, 51.52], [-1.38, 5.93, 51.54], [0.78, 1.67, 50.22], [-3.65, 6.08, 50.23], [-3.6, 10.39, 50.23], [-3.62, 3.78, 48.89], [0.72, 3.98, 48.87], [-3.74, 8.22, 48.69], [-7.89, 8.22, 48.69], [-1.44, 8.22, 47.34], [2.88, 3.89, 47.34], [-1.46, 3.87, 47.33], [-5.79, 10.3, 46.0], [-5.81, 6.16, 45.98], [-1.57, 1.69, 45.8], [-1.37, 6.04, 45.79], [0.73, 1.69, 44.45], [-3.64, 6.06, 44.45], [-3.63, 10.39, 44.44], [-3.62, 3.78, 43.11], [0.72, 3.98, 43.09], [-3.74, 8.22, 42.9], [-7.89, 8.22, 42.9], [-1.44, 8.22, 41.56], [2.88, 3.89, 41.55], [-1.46, 3.87, 41.55], [-5.79, 10.3, 40.21], [-5.81, 6.16, 40.19], [-1.57, 1.69, 40.01], [-1.37, 6.04, 40.01], [0.73, 1.69, 38.66], [-3.64, 6.06, 38.66], [-3.63, 10.39, 38.65], [-3.62, 3.78, 37.32], [0.72, 3.98, 37.3], [-3.74, 8.22, 37.12], [-7.89, 8.22, 37.11], [-1.45, 8.0, 35.75], [2.86, 4.1, 35.78], [-1.45, 3.88, 35.72], [-5.8, 10.31, 34.9], [-5.68, 5.94, 34.46], [-1.37, 1.81, 34.11], [-1.4, 5.92, 34.04], [-7.31, 10.0, 32.83], [-3.75, 5.53, 32.55], [-3.67, 10.28, 33.37], [-4.28, 8.21, 31.95], [-4.51, 12.36, 32.01]], "relaxed_positions_A": [[2.18, 4.36, 6.65], [2.18, 2.33, 7.96], [-0.25, 4.35, 7.68], [2.17, 6.37, 7.97], [-8.45, 8.7, 7.68], [0.0, 2.18, 9.39], [0.0, 6.53, 9.39], [-4.33, 4.35, 10.89], [2.18, 6.52, 10.94], [-0.01, 4.35, 10.89], [2.18, 2.18, 10.94], [2.17, 4.35, 12.44], [-2.17, 4.35, 12.44], [2.17, 2.17, 13.98], [0.0, 4.35, 13.98], [2.17, 6.52, 13.98], [0.0, 0.0, 13.98], [0.0, 2.17, 15.52], [0.0, 6.52, 15.52], [-4.35, 4.35, 17.05], [2.17, 6.52, 17.05], [0.0, 4.35, 17.05], [2.17, 2.17, 17.05], [2.17, 4.35, 18.59], [-2.17, 4.35, 18.59], [-2.17, 6.52, 20.13], [0.0, 4.35, 20.13], [-2.17, 2.17, 20.13], [0.0, 0.0, 20.13], [0.0, 2.17, 21.67], [0.0, 6.52, 21.67], [-4.35, 4.35, 23.2], [2.17, 6.52, 23.2], [0.0, 4.35, 23.2], [2.17, 2.17, 23.2], [2.17, 4.35, 24.74], [-2.17, 4.35, 24.74], [-2.18, 6.52, 26.3], [-0.0, 4.34, 26.24], [2.16, 6.51, 26.29], [-0.0, 0.02, 26.26], [-0.05, 2.22, 27.81], [0.01, 6.46, 27.81], [-4.32, 13.02, 29.3], [2.16, 6.37, 29.47], [-0.09, 4.3, 29.28], [2.13, 2.3, 29.39], [-2.47, 4.34, 30.7], [-2.17, 8.71, 6.65], [-2.17, 6.68, 7.96], [-4.59, 8.7, 7.68], [-2.17, 10.72, 7.97], [-4.1, 4.35, 7.68], [-4.35, 6.53, 9.39], [-4.35, 10.87, 9.39], [-8.68, 8.7, 10.89], [-2.17, 10.86, 10.94], [-4.36, 8.7, 10.89], [-2.17, 6.53, 10.94], [-2.17, 8.7, 12.44], [-6.52, 8.7, 12.44], [-2.17, 6.52, 13.98], [-4.35, 8.7, 13.98], [-2.17, 10.87, 13.98], [-4.35, 4.35, 13.98], [-4.35, 6.52, 15.52], [-4.35, 10.87, 15.52], [0.0, 0.0, 17.05], [-2.17, 10.87, 17.05], [-4.35, 8.7, 17.05], [-2.17, 6.52, 17.05], [-2.17, 8.7, 18.59], [-6.52, 8.7, 18.59], [2.17, 2.17, 20.13], [-4.35, 8.7, 20.13], [-6.52, 6.52, 20.13], [-4.35, 4.35, 20.13], [-4.35, 6.52, 21.67], [-4.35, 10.87, 21.67], [0.0, 0.0, 23.2], [-2.17, 10.87, 23.2], [-4.35, 8.7, 23.2], [-2.17, 6.52, 23.2], [-2.17, 8.7, 24.74], [-6.52, 8.7, 24.74], [2.17, 2.18, 26.29], [-4.35, 8.7, 26.26], [-6.52, 6.51, 26.29], [-0.0, 8.68, 26.28], [-4.33, 6.52, 27.79], [-4.36, 10.88, 27.79], [-4.35, 4.31, 29.34], [-2.16, 10.73, 29.39], [-4.38, 8.7, 29.29], [-2.16, 6.62, 29.43], [-6.57, 8.72, 30.64], [-3.61, 3.96, 54.88], [0.65, 3.89, 54.79], [-0.81, 8.18, 52.9], [2.25, 4.03, 52.84], [-1.55, 3.95, 53.4], [-5.78, 10.37, 51.93], [-5.82, 6.19, 51.9], [-1.54, 1.87, 51.62], [-1.4, 5.99, 51.63], [0.76, 1.73, 50.32], [-3.67, 6.14, 50.33], [-3.62, 10.46, 50.32], [-3.63, 3.84, 48.98], [0.7, 4.04, 48.96], [-3.76, 8.28, 48.78], [-7.91, 8.28, 48.78], [-1.46, 8.28, 47.43], [2.86, 3.95, 47.43], [-1.48, 3.93, 47.43], [-5.81, 10.36, 46.09], [-5.83, 6.22, 46.07], [-1.59, 1.75, 45.89], [-1.38, 6.1, 45.89], [0.71, 1.75, 44.54], [-3.66, 6.12, 44.54], [-3.65, 10.46, 44.53], [-3.63, 3.84, 43.2], [0.7, 4.04, 43.18], [-3.76, 8.28, 43.0], [-7.91, 8.28, 42.99], [-1.46, 8.28, 41.65], [2.86, 3.95, 41.65], [-1.48, 3.93, 41.64], [-5.81, 10.36, 40.31], [-5.83, 6.22, 40.29], [-1.59, 1.75, 40.1], [-1.38, 6.1, 40.1], [0.71, 1.75, 38.76], [-3.66, 6.12, 38.75], [-3.65, 10.46, 38.75], [-3.63, 3.84, 37.41], [0.7, 4.04, 37.39], [-3.76, 8.28, 37.21], [-7.91, 8.28, 37.21], [-1.47, 8.07, 35.86], [2.84, 4.16, 35.86], [-1.48, 3.93, 35.83], [-5.8, 10.38, 34.94], [-5.64, 5.96, 34.47], [-1.38, 1.87, 34.21], [-1.41, 6.0, 34.18], [-7.16, 10.05, 32.78], [-3.64, 5.58, 32.59], [-3.64, 10.35, 33.41], [-4.27, 8.25, 32.0], [-4.5, 12.46, 32.04]], "largest_force_eV_per_A": 0.042}, "notes_on_the_results": {"warnings": ["The slab of NbRuSb carries a field, by which its levels are put 0.12 eV higher at the interface than in its middle. The values are less sure for that.", "Alone, the slab of NbRuSb has states deep in its gap, as a face that isn't fully reconstructed does. Its bare levels, the dipole and the work may therefore be far from a real surface's, and so may the line-up where the crystals hardly bond.", "The slab of ZnGa₂Te₄ carries a field, by which its levels are put 0.16 eV higher at the interface than in its middle. The values are less sure for that.", "ZnGa₂Te₄'s bare levels, and so the dipole, are those of its partly filled plane, and may be far from a real surface's. So may the line-up, where the crystals hardly bond.", "The joined cell has next to no gap in r²SCAN, so the offsets depend on how the states there are filled."]}, "run_times": ["structure search with the learned potential PET-MAD and D3 (152 atoms): 340 s on 16 vCPUs (AMD EPYC).", "r²SCAN+rVV10 potentials and edges of a bulk crystal in our DFT code, 2 runs (3 to 7 atoms): 7 s each on 16 vCPUs (AMD EPYC, Intel Xeon).", "HSE06 band edges of a bulk crystal in our DFT code, 2 runs (3 to 7 atoms): 9 to 13 s each on 16 vCPUs (AMD EPYC).", "r²SCAN+rVV10 relaxation of a slab in our DFT code, 3 runs (56 to 152 atoms): 204 to 792 s each on 16 vCPUs (AMD EPYC).", "r²SCAN+rVV10 single point of a slab in our DFT code, 3 runs (56 to 152 atoms): 90 to 521 s each on 16 vCPUs (AMD EPYC, Intel Xeon)."]}